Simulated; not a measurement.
{"material": "F-43m GaP(110) on F-43m LiZnP(110)", "family": "junctions of semiconductors and insulators", "design": {"substrate": "LiZnP", "film": "GaP", "fit": 1}, "method": "One abrupt interface between two stoichiometric slabs in vacuum, at 0 K, with the film strained to the substrate. Indices are on the axes of each space group's standard setting. Each crystal was relaxed beforehand in r²SCAN+rVV10 in VASP. The learned potential PET-MAD ranked its faces and endings, and with D3 chose the arrangement, and but for magnetic metals and some other magnets set the film's thinning and inner displacements and each slab's far face, which DFT holds as they are. r²SCAN+rVV10 in our DFT code (PAW, 480 eV, dipole correction) relaxed up to 6 Å on each side of the interface, and the same atoms of each slab alone, for up to three pairs of endings. The values are those of the pair with the highest work of separation less the cost of its two cuts, which is the potential's less what the bare slabs gain in DFT. Band edges are those of the unstrained bulk crystals in HSE06, plus any spin–orbit shift from r²SCAN in VASP, lined up by the atoms' potentials in each slab's middle, and followed to the interface along any field there.", "check_against_measurements": {"summary": "The valence offsets were compared with published measurements on 103 pairs, whatever face was measured, and the conduction offsets on 40, many of them derived from measured gaps. They were 0.91 and 0.93 eV off (root mean square). Half of the valence offsets were within 0.38 eV, but 19 missed by over 1 eV, and the worst by 3.9 eV. Sorted afterwards, those with a face that is said to be made neutral by a partly filled plane, or with a warning of a field, did no better than predicting no change, and those with a gap of over 6 eV were about 1.2 eV off. The work and the dipole are unchecked. About a fifth of the library was added after this comparison: most of its magnets, ordered alloys and semimetals, every crystal of over 24 atoms, and those with Pr, Nd or a noble gas.", "properties": {"valence offset": {"bar": "missed, with a mean error in a change of 0.92 eV, against a bar of 0.35 and 1.76 for predicting no change", "least_change_taken_as_resolved": "0.95 eV"}, "conduction offset": {"bar": "missed, with a mean error in a change of 0.70 eV, against a bar of 0.35 and 1.42 for predicting no change", "least_change_taken_as_resolved": "0.95 eV"}}}, "known_limit": "Our DFT code often warns that a k-mesh, which is shifted off Γ, lacks the crystal's symmetry. For 107 bulk crystals with that warning, the HSE06 gaps were within 0.1 eV of VASP's. Its effect on the slabs is untested.", "warnings": ["Nothing tests how far the two crystals would react in time, or whether this interface could be grown. Other faces, endings or oxygen contents can give very different values."], "substrate": {"formula": "LiZnP", "space_group": "F-43m", "lattice_lengths_A": [5.689, 5.689, 5.689], "face": "(110)", "cells_in_the_ending": 1, "outer_planes_before_relaxing": "LiZnP, LiZnP at 2.0 Å", "on_the_relaxed_bare_face": "each element's outermost atom lies at a depth of 0.0 Å for Li, 0.2 Å for P and 0.7 Å for Zn", "hse06_gap_eV": 1.85, "r2scan_rvv10_gap_without_spin_orbit_coupling_eV": 1.52, "spin_orbit_coupling_included": true, "bare_ionisation_energy_eV": 4.46, "bare_electron_affinity_eV": 2.61}, "film": {"formula": "GaP", "space_group": "F-43m", "lattice_lengths_A": [5.434, 5.434, 5.434], "face": "(110)", "cells_in_the_ending": 1, "outer_planes_before_relaxing": "GaP, GaP at 1.9 Å", "on_the_relaxed_bare_face": "each element's outermost atom lies at a depth of 0.0 Å for P and 0.6 Å for Ga", "note": "The lattice lengths are the unstrained crystal's, and the bare levels the strained film's.", "hse06_gap_eV": 2.21, "r2scan_rvv10_gap_without_spin_orbit_coupling_eV": 1.79, "spin_orbit_coupling_included": true, "bare_ionisation_energy_eV": 5.87, "bare_electron_affinity_eV": 3.66}, "fit": "1 cell of GaP(110) on 1 of LiZnP(110), with [1-10] along [1-10], in 22.9 Å² and 53 atoms; the film is strained by +4.7% and +4.7% in the plane and −1.9% along its normal", "values": {"valence_offset_eV": -0.44, "conduction_offset_eV": -0.08, "work_of_separation_J_per_m2": 1.68, "shortest_distance_across_A": 2.41, "interface_dipole_eV": 0.97, "alignment": "between types I and II, as the two conduction edges are nearly level"}, "standard_errors": {}, "definitions": {"valence_offset_eV": "The film's valence edge less the substrate's.", "conduction_offset_eV": "The film's conduction edge less the substrate's.", "work_of_separation_J_per_m2": "The energy to part the interface into two relaxed slabs, with the film still strained.", "shortest_distance_across_A": "The shortest distance between an atom of the substrate and one of the film.", "interface_dipole_eV": "How far joining raises the film's levels against the substrate's, from where a common vacuum level puts them."}, "search": ["the learned potential PET-MAD, with D3's dispersion, relaxed 32 placings, and has a work of separation of 1.77 J/m² for this one", "LiZnP ends, before relaxing and in one cell of its face, in LiZnP, LiZnP at 2.0 Å", "GaP ends, before relaxing and in one cell of its face, in GaP, GaP at 1.9 Å"], "other_endings": [], "bonding": "shortest distance across 2.41 Å (P–Zn, the film's atom first); contacts within 1.17 times their covalent radii and 0.7 Å of both atoms' shortest: P–Zn 4.4 per nm² at 2.41 Å, Ga–P 4.4 per nm² at 2.42 Å, P–Li 4.4 per nm² at 2.48 Å, Ga–Li 8.7 per nm² at 2.91 Å", "structure": {"cell_A": [[4.023, 0.0, 0.0], [0.0, 5.689, 0.0], [0.0, 0.0, 53.76]], "symbols": "Li Zn P Li Zn P Li Zn P Li Zn P Li Zn P Li Zn P Li Zn P Li Zn P Li Zn P Li Zn P Li Zn P Ga P Ga P Ga P Ga P Ga P Ga P Ga P Ga P Ga P Ga P", "substrate_atoms": 33, "positions_from_the_learned_potential_A": [[0.0, 5.63, 7.23], [0.0, 2.5, 7.87], [2.01, 1.41, 7.42], [2.01, 2.89, 9.52], [2.01, 0.05, 9.42], [0.0, 4.3, 9.42], [0.0, 5.68, 11.46], [0.0, 2.83, 11.47], [2.01, 1.42, 11.48], [2.01, 2.84, 13.46], [2.01, 0.0, 13.46], [0.0, 4.27, 13.46], [0.0, 0.0, 15.48], [0.0, 2.84, 15.48], [2.01, 1.42, 15.48], [2.01, 2.84, 17.49], [2.01, 0.0, 17.49], [0.0, 4.27, 17.49], [0.0, 0.0, 19.5], [0.0, 2.84, 19.5], [2.01, 1.42, 19.5], [2.01, 2.84, 21.51], [2.01, 0.0, 21.51], [0.0, 4.27, 21.51], [0.0, 5.69, 23.52], [4.02, 2.84, 23.51], [2.01, 1.42, 23.51], [2.01, 2.85, 25.51], [2.01, 0.01, 25.53], [4.02, 4.25, 25.5], [4.02, 0.05, 27.42], [4.02, 2.87, 27.58], [2.01, 1.45, 27.53], [4.02, 2.54, 45.96], [2.01, 1.43, 46.53], [2.01, 0.07, 44.57], [4.02, 4.39, 44.52], [4.02, 2.91, 42.61], [2.01, 1.51, 42.64], [2.0, 0.08, 40.75], [4.01, 4.38, 40.75], [4.01, 2.92, 38.87], [2.0, 1.54, 38.87], [2.0, 0.08, 36.98], [4.01, 4.38, 36.98], [4.01, 2.92, 35.1], [2.0, 1.54, 35.1], [2.01, 0.08, 33.22], [4.02, 4.38, 33.22], [4.02, 2.91, 31.35], [2.01, 1.55, 31.34], [2.01, 0.05, 29.52], [4.02, 4.35, 29.46]], "relaxed_positions_A": [[0.0, 5.63, 7.23], [0.0, 2.5, 7.87], [2.01, 1.41, 7.42], [2.01, 2.89, 9.52], [2.01, 0.05, 9.42], [0.0, 4.3, 9.42], [0.0, 5.68, 11.46], [0.0, 2.83, 11.47], [2.01, 1.42, 11.48], [2.01, 2.84, 13.46], [2.01, 0.0, 13.46], [0.0, 4.27, 13.46], [0.0, 0.0, 15.48], [0.0, 2.84, 15.48], [2.01, 1.42, 15.48], [2.01, 2.84, 17.49], [2.01, 0.0, 17.49], [0.0, 4.27, 17.49], [0.0, 0.0, 19.5], [0.0, 2.84, 19.5], [2.01, 1.42, 19.5], [2.01, 2.84, 21.51], [2.01, 0.0, 21.51], [0.0, 4.27, 21.51], [-0.0, 5.68, 23.52], [4.02, 2.84, 23.51], [2.01, 1.42, 23.52], [2.01, 2.84, 25.52], [2.01, 0.0, 25.53], [4.02, 4.25, 25.52], [4.02, 0.05, 27.42], [4.02, 2.88, 27.59], [2.01, 1.46, 27.55], [4.02, 2.55, 45.99], [2.01, 1.44, 46.56], [2.01, 0.08, 44.61], [4.03, 4.4, 44.55], [4.02, 2.92, 42.65], [2.01, 1.52, 42.68], [2.01, 0.09, 40.79], [4.02, 4.39, 40.79], [4.02, 2.93, 38.9], [2.01, 1.55, 38.9], [2.01, 0.09, 37.02], [4.02, 4.39, 37.02], [4.02, 2.93, 35.13], [2.01, 1.55, 35.13], [2.01, 0.09, 33.25], [4.02, 4.39, 33.25], [4.02, 2.92, 31.37], [2.01, 1.56, 31.37], [2.01, 0.06, 29.52], [4.02, 4.36, 29.48]], "largest_force_eV_per_A": 0.025}, "run_times": ["structure search with the learned potential PET-MAD and D3 (53 atoms): 115 s on 16 vCPUs (Intel Xeon).", "r²SCAN+rVV10 potentials and edges of a bulk crystal in our DFT code, 2 runs (2 to 3 atoms): 3 to 5 s each on 16 vCPUs (AMD EPYC).", "HSE06 band edges of a bulk crystal in our DFT code, 2 runs (2 to 3 atoms): 6 to 8 s each on 16 vCPUs (AMD EPYC, Intel Xeon).", "r²SCAN+rVV10 relaxation of a slab in our DFT code, 3 runs (20 to 53 atoms): 14 to 51 s each on 16 vCPUs (AMD EPYC).", "r²SCAN+rVV10 single point of a slab in our DFT code, 3 runs (20 to 53 atoms): 13 to 30 s each on 16 vCPUs (AMD EPYC)."]}